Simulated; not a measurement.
{"formula": "Zr2AlSn3", "space_group": "Amm2", "property": "plasma frequency and Fermi velocity", "method": {"name": "r²SCAN", "program": "The DFT code and BoltzTraP2 26.3.1", "known_error": "In our tests on 28 metals, its plasma frequencies missed the measured ones by 13% in the median and were mostly too high, most of all in the magnets Fe and FeSn, at 1.7 and 2.6 times the measured."}, "notes": ["BoltzTraP2 interpolated the bands from 302 irreducible k-points. The sums over the Fermi surface are at 300 K, without spin–orbit coupling. The plasma frequency is Drude's, unscreened. All electrons are taken to have one mean free path λ, which isn't calculated. Correlations that make electrons heavier are left out."], "values": {"plasma_frequency_eV": 3.2, "rms_fermi_velocity_1e5_m_per_s": 5.28, "resistivity_times_mean_free_path_1e-16_ohm_m2": 28.2, "lowest_plasma_frequency_eV": 2.5, "highest_plasma_frequency_eV": 4.13, "resistivity_times_mean_free_path_along_best_axis_1e-16_ohm_m2": 18.8, "resistivity_times_mean_free_path_along_worst_axis_1e-16_ohm_m2": 40.3}, "structure": {"cell": {"a": 4.124, "b": 4.069, "c": 15.582}, "sites": [["Zr", "2a", 0, 0, 0], ["Zr", "2b", 0.5, 0, 0.2039], ["Al", "2a", 0, 0, 0.3504], ["Sn", "2a", 0, 0, 0.6711], ["Sn", "2b", 0.5, 0, 0.5326], ["Sn", "2b", 0.5, 0, 0.853]], "relaxed_in": "r²SCAN", "starting_structure": "a guess, made by putting other elements into a structure that a learned potential had relaxed, and scaling its cell"}, "ground_state": {"method": "r²SCAN", "program": "dft", "energy_above_hull_meV_per_atom": 21, "magnetic_order": "none"}, "notes_on_the_results": {"notes": ["The plasma frequency is 4.13 eV along b, 2.71 along a and 2.50 along c, with a root mean square of 3.20. On their own k-mesh, these sums have 0.31 states per eV and atom at the Fermi level.", "The resistivity times λ is 18.8 × 10⁻¹⁶ Ω m² along b, 35.4 along a and 40.3 along c, with a harmonic mean of 28.2."]}, "run_times": {"this_property": ["r²SCAN single point with band energies (6 atoms, 384 k-points, bands at 112 k-points): 18 s on 4 vCPUs (AMD EPYC).", "r²SCAN single point with band energies, 2 runs (6 atoms, 384 k-points): 8 s (bands at 302 k-points) and 10 s (bands at 320 k-points) on 16 vCPUs (AMD EPYC).", "BoltzTraP2, band interpolation and Boltzmann transport, 2 runs (6 atoms, 4 bands): 5 s (112 irreducible k-points) and 6 s (302 irreducible k-points) on 4 vCPUs (AMD EPYC).", "Together these used 6.7 vCPU-minutes."]}}